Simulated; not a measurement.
{"series": "Selective deposition: Hf(NMe₂)₄ [tetrakis(dimethylamido)hafnium] on a layer of BuCN [pentanenitrile] on each surface", "what_changes": "the surface", "about": "These values are gathered from the members' own records, and the series may have further members that aren't given here. A pair of members is compared in the methods that have both. The methods disagree on it if two put it in opposite orders, each by more than any stated margin, and it's otherwise too close to tell if one is within that margin. Signs are counted likewise. A percentage is null where the mean size is within the margin. Agreement between methods doesn't show that they're right.", "quantities": [{"quantity": "the whole precursor's adsorption energy on the full layer, in eV", "methods_and_checks": ["Plane-wave PAW DFT on slabs in the DFT code. Learned potentials proposed the structures, r²SCAN+rVV10 converged them, and any other method is a single point on those. Energies have no zero-point terms. Each member has the fastest of its searched reactions, by transition-state theory at 250 °C and 10 Pa, so the sort can change along the series. A product can fall back until its by-product leaves, or until a further step uses it up, which is assumed to take a second. An H atom that splits off an arriving molecule on a metal is assumed not to return. The layer is one packing in a small periodic cell, on an ideal slab, and a missing molecule repeats in every cell. A real layer has a range of gaps, and boundaries and dirt, and can spread aside to make room. A co-reactant can also change it, as by hydrolysing a silane's remaining ligands. So these numbers don't say whether a real film grows. No barrier in a layer has been checked against a measurement. Forty cases on layers were searched again, from another seed and with twice the effort. In r²SCAN+rVV10, 76 bound states moved by 0.06 eV on average (5% of the binding), and three were lower by 0.2 to 0.9 eV. 126 reactions' tops moved by 0.15 eV (13% of their mean distance from the gas's level): 12 were lower by 0.2 to 1.3 eV, and 14 higher by 0.2 to 1.0. So the fastest rate at 250 °C moved over a hundredfold on 17 of 75 faces. Both searches share their potentials and their rules for sites, and can miss the same path. These are calculated steps on ideal slabs, and no forecast of whether or where a film grows, even where the methods agree. A rule that we built on such steps called 22 of 50 published cases of selective deposition rightly (44%), where always saying “no selectivity” gets 25."], "members": [{"member": "bare Ru(0001)", "r²SCAN+rVV10": -0.87, "rev-vdW-DF2": -0.68, "optB88-vdW": -1.0}, {"member": "bare W(110)", "r²SCAN+rVV10": -0.92, "rev-vdW-DF2": -0.77, "optB88-vdW": -1.08}], "agreement": {"margin": 0.1, "all methods": {"on_each_member's_sign": {"agree": 2, "disagree": 0}, "on_each_pair's_order": {"agree": 0, "disagree": 0, "too_close_to_tell": 1}}, "rev-vdW-DF2 against r²SCAN+rVV10": {"on_each_member's_sign": {"agree": 2, "disagree": 0}, "on_each_pair's_order": {"agree": 0, "disagree": 0, "too_close_to_tell": 1}, "mean_difference": 0.17, "mean_absolute_difference_as_percent_of_the_mean_size": 19.0, "mean_absolute_difference_in_changes_between_members_as_percent_of_their_mean_size": null}, "optB88-vdW against r²SCAN+rVV10": {"on_each_member's_sign": {"agree": 2, "disagree": 0}, "on_each_pair's_order": {"agree": 0, "disagree": 0, "too_close_to_tell": 1}, "mean_difference": -0.145, "mean_absolute_difference_as_percent_of_the_mean_size": 16.2, "mean_absolute_difference_in_changes_between_members_as_percent_of_their_mean_size": null}}}, {"quantity": "the energy of the fastest reaction's top on the full layer, from the reactants, in eV", "methods_and_checks": ["Plane-wave PAW DFT on slabs in the DFT code. Learned potentials proposed the structures, r²SCAN+rVV10 converged them, and any other method is a single point on those. Energies have no zero-point terms. Each member has the fastest of its searched reactions, by transition-state theory at 250 °C and 10 Pa, so the sort can change along the series. A product can fall back until its by-product leaves, or until a further step uses it up, which is assumed to take a second. An H atom that splits off an arriving molecule on a metal is assumed not to return. The layer is one packing in a small periodic cell, on an ideal slab, and a missing molecule repeats in every cell. A real layer has a range of gaps, and boundaries and dirt, and can spread aside to make room. A co-reactant can also change it, as by hydrolysing a silane's remaining ligands. So these numbers don't say whether a real film grows. No barrier in a layer has been checked against a measurement. Forty cases on layers were searched again, from another seed and with twice the effort. In r²SCAN+rVV10, 76 bound states moved by 0.06 eV on average (5% of the binding), and three were lower by 0.2 to 0.9 eV. 126 reactions' tops moved by 0.15 eV (13% of their mean distance from the gas's level): 12 were lower by 0.2 to 1.3 eV, and 14 higher by 0.2 to 1.0. So the fastest rate at 250 °C moved over a hundredfold on 17 of 75 faces. Both searches share their potentials and their rules for sites, and can miss the same path. These are calculated steps on ideal slabs, and no forecast of whether or where a film grows, even where the methods agree. A rule that we built on such steps called 22 of 50 published cases of selective deposition rightly (44%), where always saying “no selectivity” gets 25."], "members": [{"member": "bare Ru(0001)", "note": "Hf(NMe₂)₄ → C₈H₂₃HfN₄* + H*, by C–H scission.", "r²SCAN+rVV10": -0.29, "rev-vdW-DF2": -0.07, "optB88-vdW": -0.32}, {"member": "bare W(110)", "note": "Hf(NMe₂)₄ → C₈H₂₃HfN₄* + H*, by C–H scission. Its product has a HfC₈H₂₃N₄ with no bond to the face or the layer. Whether that would stay wasn't calculated.", "r²SCAN+rVV10": 0.22, "rev-vdW-DF2": 0.35, "optB88-vdW": 0.06}], "agreement": {"margin": 0.1, "all methods": {"on_each_member's_sign": {"agree": 0, "disagree": 0, "too_close_to_tell": 2}, "on_each_pair's_order": {"agree": 1, "disagree": 0}}, "rev-vdW-DF2 against r²SCAN+rVV10": {"on_each_member's_sign": {"agree": 1, "disagree": 0, "too_close_to_tell": 1}, "on_each_pair's_order": {"agree": 1, "disagree": 0}, "mean_difference": 0.175, "mean_absolute_difference_as_percent_of_the_mean_size": 68.6, "mean_absolute_difference_in_changes_between_members_as_percent_of_their_mean_size": 17.6}, "optB88-vdW against r²SCAN+rVV10": {"on_each_member's_sign": {"agree": 1, "disagree": 0, "too_close_to_tell": 1}, "on_each_pair's_order": {"agree": 1, "disagree": 0}, "mean_difference": -0.095, "mean_absolute_difference_as_percent_of_the_mean_size": 37.3, "mean_absolute_difference_in_changes_between_members_as_percent_of_their_mean_size": 25.5}}}, {"quantity": "the whole precursor's adsorption energy on the layer with one molecule missing, in eV", "methods_and_checks": ["Plane-wave PAW DFT on slabs in the DFT code. Learned potentials proposed the structures, r²SCAN+rVV10 converged them, and any other method is a single point on those. Energies have no zero-point terms. Each member has the fastest of its searched reactions, by transition-state theory at 250 °C and 10 Pa, so the sort can change along the series. A product can fall back until its by-product leaves, or until a further step uses it up, which is assumed to take a second. An H atom that splits off an arriving molecule on a metal is assumed not to return. The layer is one packing in a small periodic cell, on an ideal slab, and a missing molecule repeats in every cell. A real layer has a range of gaps, and boundaries and dirt, and can spread aside to make room. A co-reactant can also change it, as by hydrolysing a silane's remaining ligands. So these numbers don't say whether a real film grows. No barrier in a layer has been checked against a measurement. Forty cases on layers were searched again, from another seed and with twice the effort. In r²SCAN+rVV10, 76 bound states moved by 0.06 eV on average (5% of the binding), and three were lower by 0.2 to 0.9 eV. 126 reactions' tops moved by 0.15 eV (13% of their mean distance from the gas's level): 12 were lower by 0.2 to 1.3 eV, and 14 higher by 0.2 to 1.0. So the fastest rate at 250 °C moved over a hundredfold on 17 of 75 faces. Both searches share their potentials and their rules for sites, and can miss the same path. These are calculated steps on ideal slabs, and no forecast of whether or where a film grows, even where the methods agree. A rule that we built on such steps called 22 of 50 published cases of selective deposition rightly (44%), where always saying “no selectivity” gets 25."], "members": [{"member": "bare Ru(0001)", "r²SCAN+rVV10": -2.06, "rev-vdW-DF2": -1.6, "optB88-vdW": -1.9}, {"member": "bare W(110)", "r²SCAN+rVV10": -1.06, "rev-vdW-DF2": -0.89, "optB88-vdW": -1.19}], "agreement": {"margin": 0.1, "all methods": {"on_each_member's_sign": {"agree": 2, "disagree": 0}, "on_each_pair's_order": {"agree": 1, "disagree": 0}}, "rev-vdW-DF2 against r²SCAN+rVV10": {"on_each_member's_sign": {"agree": 2, "disagree": 0}, "on_each_pair's_order": {"agree": 1, "disagree": 0}, "mean_difference": 0.315, "mean_absolute_difference_as_percent_of_the_mean_size": 20.2, "mean_absolute_difference_in_changes_between_members_as_percent_of_their_mean_size": 29.0}, "optB88-vdW against r²SCAN+rVV10": {"on_each_member's_sign": {"agree": 2, "disagree": 0}, "on_each_pair's_order": {"agree": 1, "disagree": 0}, "mean_difference": 0.015, "mean_absolute_difference_as_percent_of_the_mean_size": 9.3, "mean_absolute_difference_in_changes_between_members_as_percent_of_their_mean_size": 29.0}}}, {"quantity": "the energy of the fastest reaction's top on the layer with one molecule missing, from the reactants, in eV", "methods_and_checks": ["Plane-wave PAW DFT on slabs in the DFT code. Learned potentials proposed the structures, r²SCAN+rVV10 converged them, and any other method is a single point on those. Energies have no zero-point terms. Each member has the fastest of its searched reactions, by transition-state theory at 250 °C and 10 Pa, so the sort can change along the series. A product can fall back until its by-product leaves, or until a further step uses it up, which is assumed to take a second. An H atom that splits off an arriving molecule on a metal is assumed not to return. The layer is one packing in a small periodic cell, on an ideal slab, and a missing molecule repeats in every cell. A real layer has a range of gaps, and boundaries and dirt, and can spread aside to make room. A co-reactant can also change it, as by hydrolysing a silane's remaining ligands. So these numbers don't say whether a real film grows. No barrier in a layer has been checked against a measurement. Forty cases on layers were searched again, from another seed and with twice the effort. In r²SCAN+rVV10, 76 bound states moved by 0.06 eV on average (5% of the binding), and three were lower by 0.2 to 0.9 eV. 126 reactions' tops moved by 0.15 eV (13% of their mean distance from the gas's level): 12 were lower by 0.2 to 1.3 eV, and 14 higher by 0.2 to 1.0. So the fastest rate at 250 °C moved over a hundredfold on 17 of 75 faces. Both searches share their potentials and their rules for sites, and can miss the same path. These are calculated steps on ideal slabs, and no forecast of whether or where a film grows, even where the methods agree. A rule that we built on such steps called 22 of 50 published cases of selective deposition rightly (44%), where always saying “no selectivity” gets 25."], "members": [{"member": "bare Ru(0001)", "note": "Hf(NMe₂)₄ → C₈H₂₃HfN₄* + H*, by C–H scission.", "r²SCAN+rVV10": -2.03, "rev-vdW-DF2": -1.34, "optB88-vdW": -1.39}, {"member": "bare W(110)", "note": "Hf(NMe₂)₄ → C₈H₂₃HfN₄* + H*, by C–H scission, where the product has changes beyond this equation (1 more C–H bond parted). Somewhere on its path other bonds changed too, or an inhibitor was pushed up.", "r²SCAN+rVV10": -0.53, "rev-vdW-DF2": -0.34, "optB88-vdW": -0.53}], "agreement": {"margin": 0.1, "all methods": {"on_each_member's_sign": {"agree": 2, "disagree": 0}, "on_each_pair's_order": {"agree": 1, "disagree": 0}}, "rev-vdW-DF2 against r²SCAN+rVV10": {"on_each_member's_sign": {"agree": 2, "disagree": 0}, "on_each_pair's_order": {"agree": 1, "disagree": 0}, "mean_difference": 0.44, "mean_absolute_difference_as_percent_of_the_mean_size": 34.4, "mean_absolute_difference_in_changes_between_members_as_percent_of_their_mean_size": 33.3}, "optB88-vdW against r²SCAN+rVV10": {"on_each_member's_sign": {"agree": 2, "disagree": 0}, "on_each_pair's_order": {"agree": 1, "disagree": 0}, "mean_difference": 0.32, "mean_absolute_difference_as_percent_of_the_mean_size": 25.0, "mean_absolute_difference_in_changes_between_members_as_percent_of_their_mean_size": 42.7}}}]}